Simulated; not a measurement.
{"material": "Pnma MoO₃(100) on I-42d MgSiAs₂(001)", "family": "junctions of semiconductors and insulators", "design": {"substrate": "MgSiAs2", "film": "MoO3", "fit": 1}, "method": "One abrupt interface between two stoichiometric slabs in vacuum, at 0 K, with the film strained to the substrate. Each crystal was relaxed beforehand in r²SCAN+rVV10 in VASP. The learned potential PET-MAD ranked its faces and endings, and with D3 chose the arrangement, and but for a ferromagnet set the film's thinning and inner displacements and each slab's far face, which DFT holds as they are. r²SCAN+rVV10 in our DFT code (PAW, 480 eV, dipole correction) relaxed up to 6 Å on each side of the interface, and the same atoms of each slab alone, for up to three pairs of endings. The values are those of the pair with the highest work of separation less what its two cuts cost in the potential. Band edges are those of the unstrained bulk crystals in HSE06, plus any spin–orbit shift from r²SCAN in VASP, lined up by the atoms' potentials in each slab's middle, and followed to the interface along any field there.", "check_against_measurements": {"summary": "The valence offsets were compared with published measurements on 103 pairs, whatever face was measured, and the conduction offsets on 40, many of them derived from measured gaps. They were 0.91 and 0.93 eV off (root mean square). Half of the valence offsets were within 0.38 eV, but 19 missed by over 1 eV, and the worst by 3.9 eV. Sorted afterwards, those with a face that is said to be made neutral by a partly filled plane, or with a warning of a field, did no better than predicting no change, and those with a gap of over 6 eV were about 1.2 eV off. The work and the dipole are unchecked. About a fifth of the library was added after this comparison: most of its magnets, ordered alloys and semimetals, every crystal of over 24 atoms, and those with Pr, Nd or a noble gas.", "properties": {"valence offset": {"bar": "missed, with a mean error in a change of 0.92 eV, against a bar of 0.35 and 1.76 for predicting no change", "least_change_taken_as_resolved": "0.95 eV"}, "conduction offset": {"bar": "missed, with a mean error in a change of 0.70 eV, against a bar of 0.35 and 1.42 for predicting no change", "least_change_taken_as_resolved": "0.95 eV"}}}, "known_limit": "An outer plane is only partly filled on MgSiAs₂(001) (which keeps As of a plane of As₂). Such a face's bare levels may be far from a real surface's, and so may the line-up where the crystals hardly bond. The comparison with measurements didn't count these among its partly filled polar planes. Our DFT code often warns that a k-mesh, which is shifted off Γ, lacks the crystal's symmetry. For 107 bulk crystals with that warning, the HSE06 gaps were within 0.1 eV of VASP's. Its effect on the slabs is untested.", "warnings": ["Nothing tests whether the two crystals would react, or whether this interface could be grown. Other faces, endings or oxygen contents can give very different values."], "caution": "Some of these results are doubtful; see the notes after them.", "substrate": {"formula": "MgSiAs2", "space_group": "I-42d", "lattice_lengths_A": [5.901, 5.901, 10.67], "face": "(001)", "cells_in_the_ending": 1, "outer_planes_before_relaxing": "As, MgSi at 1.3 Å, As₂ at 2.7 Å", "hse06_gap_eV": 1.76, "spin_orbit_coupling_included": true, "bare_ionisation_energy_eV": 5.5, "bare_electron_affinity_eV": 3.74}, "film": {"formula": "MoO3", "space_group": "Pnma", "lattice_lengths_A": [13.616, 3.687, 3.901], "face": "(100)", "cells_in_the_ending": 1, "outer_planes_before_relaxing": "O, MoO at 1.8 Å, O at 2.2 Å", "hse06_gap_eV": 3.2, "spin_orbit_coupling_included": true, "bare_ionisation_energy_eV": 9.47, "bare_electron_affinity_eV": 6.27}, "fit": "5 cells of MoO₃(100) on 2 of MgSiAs₂(001), with [012] along [110], in 69.6 Å² and 192 atoms; the film is strained by +1.2% and −4.3% in the plane and +1.2% along its normal", "values": {"valence_offset_eV": -1.61, "conduction_offset_eV": -0.17, "work_of_separation_J_per_m2": 1.23, "shortest_distance_across_A": 1.65, "interface_dipole_eV": 2.35, "alignment": "staggered (type II), with the lower conduction edge in MoO₃ and the higher valence edge in MgSiAs₂"}, "standard_errors": {}, "definitions": {"valence_offset_eV": "The film's valence edge less the substrate's.", "conduction_offset_eV": "The film's conduction edge less the substrate's.", "work_of_separation_J_per_m2": "The energy to part the interface into two relaxed slabs, with the film still strained.", "shortest_distance_across_A": "The shortest distance between an atom of the substrate and one of the film.", "interface_dipole_eV": "How far joining raises the film's levels against the substrate's, from where a common vacuum level puts them."}, "search": ["the learned potential PET-MAD, with D3's dispersion, relaxed 64 placings, and has a work of separation of 1.22 J/m² for this one", "MgSiAs₂ ends, before relaxing and in one cell of its face, in As, MgSi at 1.3 Å, As₂ at 2.7 Å", "MoO₃ ends, before relaxing and in one cell of its face, in O, MoO at 1.8 Å, O at 2.2 Å"], "other_endings": [], "bonding": "shortest distance across 1.65 Å (O–Si, the film's atom first); contacts within 1.17 times their covalent radii and 0.7 Å of both atoms' shortest: O–Si 1.4 per nm² at 1.65 Å, O–As 1.4 per nm² at 1.80 Å, O–Mg 5.7 per nm² at 1.95–2.01 Å", "structure": {"cell_A": [[5.901, 5.901, 0.0], [-5.901, 5.901, 0.0], [0.0, 0.0, 60.48]], "symbols": "As Mg Si As As Mg Si As As Mg Si As As Mg Si As As Mg Si As As Mg Si As As Mg Si As As Mg Si As As Mg Si As As Mg Si As As Mg Si As As Mg Si As As Mg Si As As Mg Si As As Mg Si As As Mg Si As As Mg Si As As Mg Si As O Mo O O O O Mo O O Mo O O O O Mo O O Mo O O O O Mo O O Mo O O O O Mo O O Mo O O O O Mo O O Mo O O O O Mo O O Mo O O O O Mo O O Mo O O O O Mo O O Mo O O O O Mo O O Mo O O O O Mo O O Mo O O O O Mo O O Mo O O O O Mo O O Mo O O O O Mo O O Mo O O O O Mo O O Mo O O O O Mo O", "substrate_atoms": 72, "positions_from_the_learned_potential_A": [[1.15, 3.68, 7.94], [-5.56, 5.65, 9.35], [2.47, 3.3, 9.63], [-4.2, 7.34, 10.79], [4.2, 4.5, 10.7], [-0.06, 2.93, 12.05], [-2.93, 5.9, 12.16], [-1.48, 7.18, 13.48], [1.45, 4.61, 13.42], [2.95, 2.95, 14.78], [0.0, 0.0, 14.78], [-1.26, 10.33, 16.11], [1.26, 1.48, 16.11], [-2.95, 5.9, 17.45], [0.0, 2.95, 17.45], [1.48, 4.21, 18.78], [-1.48, 7.59, 18.78], [0.0, 0.0, 20.12], [2.95, 2.95, 20.12], [-4.21, 7.38, 21.45], [4.21, 4.43, 21.45], [0.0, 2.95, 22.78], [-2.95, 5.9, 22.78], [-1.48, 7.16, 24.12], [1.48, 4.64, 24.12], [2.95, 2.95, 25.45], [0.0, 0.0, 25.45], [-1.33, 10.36, 26.77], [1.33, 1.45, 26.8], [-2.71, 6.05, 28.19], [0.08, 2.88, 28.16], [1.34, 4.15, 29.7], [-1.26, 7.71, 29.63], [-5.24, 5.9, 31.45], [3.43, 3.58, 30.69], [4.08, 5.84, 31.01], [1.15, 9.58, 7.94], [0.34, 5.65, 9.35], [2.47, 9.2, 9.63], [1.7, 7.34, 10.79], [-1.7, 4.5, 10.7], [-0.06, 8.84, 12.05], [2.97, 5.9, 12.16], [4.43, 7.18, 13.48], [-4.45, 4.61, 13.42], [-2.95, 2.95, 14.78], [0.0, 5.9, 14.78], [-1.26, 4.43, 16.11], [1.26, 7.38, 16.11], [2.95, 5.9, 17.45], [0.0, 8.85, 17.45], [1.48, 10.11, 18.78], [-1.48, 1.69, 18.78], [0.0, 5.9, 20.12], [-2.95, 2.95, 20.12], [1.69, 7.38, 21.45], [-1.69, 4.43, 21.45], [0.0, 8.85, 22.78], [2.95, 5.9, 22.78], [4.43, 7.16, 24.12], [-4.43, 4.64, 24.12], [-2.95, 2.95, 25.45], [0.0, 5.9, 25.45], [-1.22, 4.39, 26.84], [1.24, 7.4, 26.74], [2.66, 5.69, 28.09], [-0.04, 8.88, 28.03], [1.33, 10.37, 29.15], [4.18, 7.51, 29.15], [0.37, 6.19, 31.25], [-2.86, 3.35, 30.19], [-2.52, 5.23, 31.33], [-5.44, 6.09, 52.54], [-5.5, 6.06, 50.88], [4.65, 5.45, 50.56], [1.16, 10.21, 50.37], [2.9, 4.89, 48.41], [-0.58, 9.63, 48.24], [-2.24, 9.08, 47.92], [-2.3, 9.07, 46.25], [4.78, 5.53, 45.63], [4.85, 5.55, 43.96], [2.95, 4.94, 43.65], [-0.65, 9.63, 43.46], [4.66, 5.5, 41.53], [1.06, 10.18, 41.34], [-0.84, 9.59, 41.03], [-0.78, 9.61, 39.36], [-5.5, 6.07, 38.75], [-5.5, 6.05, 37.09], [4.53, 5.46, 36.77], [1.02, 10.2, 36.54], [2.77, 4.96, 34.29], [-0.81, 9.58, 34.47], [-2.53, 9.03, 34.21], [-2.54, 9.06, 32.27], [2.82, 4.91, 52.54], [2.76, 4.88, 50.88], [1.11, 4.27, 50.56], [-2.38, 9.03, 50.37], [-0.64, 3.71, 48.41], [1.78, 2.55, 48.24], [0.12, 2.0, 47.92], [0.06, 1.99, 46.25], [1.24, 4.35, 45.63], [1.31, 4.37, 43.96], [-0.59, 3.76, 43.65], [1.71, 2.55, 43.46], [1.12, 4.32, 41.53], [-2.48, 9.0, 41.34], [1.52, 2.51, 41.03], [1.58, 2.53, 39.36], [2.76, 4.89, 38.75], [2.75, 4.91, 37.1], [0.99, 4.31, 36.75], [-2.55, 9.03, 36.41], [-0.74, 3.64, 34.52], [1.64, 2.56, 34.45], [-0.12, 1.91, 34.14], [0.27, 1.68, 32.44], [-0.72, 3.72, 52.54], [-0.78, 3.7, 50.88], [-2.43, 3.09, 50.56], [-0.02, 1.95, 50.37], [1.72, 8.43, 48.41], [4.14, 7.27, 48.24], [2.48, 6.72, 47.92], [2.42, 6.71, 46.25], [-2.3, 3.17, 45.63], [-2.23, 3.19, 43.96], [1.77, 8.48, 43.65], [4.07, 7.27, 43.46], [-2.42, 3.14, 41.53], [-0.12, 1.92, 41.34], [3.88, 7.23, 41.03], [3.94, 7.25, 39.36], [-0.78, 3.71, 38.75], [-0.77, 3.65, 37.1], [-2.53, 3.11, 36.78], [-0.2, 1.93, 36.49], [1.61, 8.46, 34.74], [3.97, 7.28, 34.05], [2.16, 6.7, 34.12], [1.69, 6.97, 32.44], [1.64, 8.45, 52.54], [1.58, 8.42, 50.88], [-0.07, 7.81, 50.56], [2.34, 6.67, 50.37], [-1.82, 7.25, 48.41], [0.6, 6.09, 48.24], [-1.06, 5.54, 47.92], [-1.12, 5.53, 46.25], [0.06, 7.89, 45.63], [0.13, 7.91, 43.96], [-1.77, 7.3, 43.65], [0.53, 6.09, 43.46], [-0.06, 7.86, 41.53], [2.24, 6.64, 41.34], [0.34, 6.05, 41.03], [0.4, 6.07, 39.36], [1.58, 8.44, 38.75], [1.58, 8.42, 37.09], [-0.19, 7.81, 36.77], [2.22, 6.65, 36.44], [-1.94, 7.22, 34.36], [0.41, 6.06, 34.48], [-1.32, 5.48, 34.42], [-1.05, 5.39, 32.36], [-1.9, 7.27, 52.54], [-1.96, 7.24, 50.88], [-3.61, 6.63, 50.56], [-1.2, 5.49, 50.37], [-5.36, 6.07, 48.41], [-2.94, 4.91, 48.24], [1.3, 10.26, 47.92], [1.24, 10.25, 46.25], [-3.48, 6.71, 45.63], [-3.41, 6.73, 43.96], [-5.31, 6.12, 43.65], [-3.01, 4.91, 43.46], [-3.6, 6.68, 41.53], [-1.3, 5.46, 41.34], [-3.2, 4.87, 41.03], [-3.14, 4.89, 39.36], [-1.96, 7.26, 38.75], [-1.98, 7.28, 37.1], [-3.72, 6.67, 36.76], [-1.4, 5.47, 36.41], [-5.48, 6.05, 34.72], [-3.11, 4.86, 34.2], [1.01, 10.17, 34.27], [0.8, 10.19, 32.54]], "relaxed_positions_A": [[1.15, 3.68, 7.94], [-5.56, 5.65, 9.35], [2.47, 3.3, 9.63], [-4.2, 7.34, 10.79], [4.2, 4.5, 10.7], [-0.06, 2.93, 12.05], [-2.93, 5.9, 12.16], [-1.48, 7.18, 13.48], [1.45, 4.61, 13.42], [2.95, 2.95, 14.78], [0.0, 0.0, 14.78], [-1.26, 10.33, 16.11], [1.26, 1.48, 16.11], [-2.95, 5.9, 17.45], [0.0, 2.95, 17.45], [1.48, 4.21, 18.78], [-1.48, 7.59, 18.78], [0.0, 0.0, 20.12], [2.95, 2.95, 20.12], [-4.21, 7.38, 21.45], [4.21, 4.43, 21.45], [0.0, 2.95, 22.78], [-2.95, 5.9, 22.78], [-1.48, 7.16, 24.12], [1.48, 4.64, 24.12], [2.95, 2.95, 25.45], [0.0, 0.0, 25.45], [-1.33, 10.36, 26.77], [1.36, 1.43, 26.79], [-2.69, 6.04, 28.24], [0.11, 2.87, 28.14], [1.35, 4.16, 29.68], [-1.28, 7.72, 29.71], [-5.24, 5.91, 31.42], [3.42, 3.62, 30.75], [4.05, 5.91, 31.05], [1.15, 9.58, 7.94], [0.34, 5.65, 9.35], [2.47, 9.2, 9.63], [1.7, 7.34, 10.79], [-1.7, 4.5, 10.7], [-0.06, 8.84, 12.05], [2.97, 5.9, 12.16], [4.43, 7.18, 13.48], [-4.45, 4.61, 13.42], [-2.95, 2.95, 14.78], [0.0, 5.9, 14.78], [-1.26, 4.43, 16.11], [1.26, 7.38, 16.11], [2.95, 5.9, 17.45], [0.0, 8.85, 17.45], [1.48, 10.11, 18.78], [-1.48, 1.69, 18.78], [0.0, 5.9, 20.12], [-2.95, 2.95, 20.12], [1.69, 7.38, 21.45], [-1.69, 4.43, 21.45], [0.0, 8.85, 22.78], [2.95, 5.9, 22.78], [4.43, 7.16, 24.12], [-4.43, 4.64, 24.12], [-2.95, 2.95, 25.45], [0.0, 5.9, 25.45], [-1.22, 4.39, 26.83], [1.21, 7.42, 26.75], [2.64, 5.7, 28.04], [-0.05, 8.9, 28.1], [1.39, 10.38, 29.14], [4.19, 7.48, 29.13], [0.37, 6.12, 31.28], [-2.81, 3.34, 30.18], [-2.55, 5.13, 31.48], [-5.45, 6.06, 52.56], [-5.5, 6.03, 50.9], [4.65, 5.43, 50.58], [1.16, 10.19, 50.39], [2.9, 4.87, 48.43], [-0.58, 9.61, 48.26], [-2.24, 9.06, 47.94], [-2.3, 9.04, 46.27], [4.78, 5.51, 45.65], [4.84, 5.53, 43.98], [2.95, 4.92, 43.67], [-0.65, 9.61, 43.48], [4.65, 5.48, 41.55], [1.06, 10.16, 41.36], [-0.84, 9.57, 41.05], [-0.78, 9.59, 39.38], [-5.5, 6.05, 38.77], [-5.5, 6.04, 37.11], [4.53, 5.44, 36.82], [1.0, 10.17, 36.51], [2.78, 4.93, 34.58], [-0.81, 9.56, 34.43], [-2.55, 9.02, 34.27], [-2.62, 9.11, 32.34], [2.82, 4.88, 52.56], [2.76, 4.85, 50.9], [1.11, 4.25, 50.58], [-2.38, 9.01, 50.39], [-0.64, 3.69, 48.43], [1.78, 2.52, 48.26], [0.12, 1.98, 47.94], [0.06, 1.96, 46.27], [1.24, 4.33, 45.65], [1.3, 4.35, 43.98], [-0.59, 3.74, 43.67], [1.71, 2.53, 43.48], [1.11, 4.29, 41.55], [-2.48, 8.98, 41.36], [1.52, 2.48, 41.05], [1.58, 2.51, 39.38], [2.76, 4.87, 38.77], [2.76, 4.9, 37.11], [0.97, 4.3, 36.8], [-2.56, 9.01, 36.44], [-0.78, 3.61, 34.61], [1.6, 2.56, 34.46], [-0.12, 1.88, 34.14], [0.25, 1.69, 32.44], [-0.73, 3.7, 52.56], [-0.78, 3.67, 50.9], [-2.43, 3.07, 50.58], [-0.02, 1.93, 50.39], [1.72, 8.41, 48.43], [4.14, 7.25, 48.26], [2.48, 6.7, 47.94], [2.42, 6.68, 46.27], [-2.3, 3.15, 45.65], [-2.24, 3.17, 43.98], [1.77, 8.46, 43.67], [4.07, 7.25, 43.48], [-2.43, 3.11, 41.55], [-0.12, 1.9, 41.36], [3.88, 7.2, 41.05], [3.94, 7.23, 39.38], [-0.78, 3.69, 38.77], [-0.76, 3.63, 37.11], [-2.55, 3.09, 36.82], [-0.2, 1.9, 36.52], [1.62, 8.44, 34.72], [3.96, 7.23, 34.05], [2.18, 6.69, 34.21], [1.76, 6.73, 32.5], [1.64, 8.42, 52.56], [1.58, 8.4, 50.9], [-0.07, 7.79, 50.58], [2.34, 6.65, 50.39], [-1.82, 7.23, 48.43], [0.6, 6.07, 48.26], [-1.06, 5.52, 47.94], [-1.12, 5.5, 46.27], [0.06, 7.87, 45.65], [0.12, 7.89, 43.98], [-1.77, 7.28, 43.67], [0.53, 6.07, 43.48], [-0.07, 7.84, 41.55], [2.24, 6.62, 41.36], [0.34, 6.02, 41.05], [0.4, 6.05, 39.38], [1.58, 8.41, 38.77], [1.59, 8.41, 37.11], [-0.2, 7.79, 36.79], [2.2, 6.65, 36.46], [-1.98, 7.23, 34.44], [0.38, 6.05, 34.52], [-1.32, 5.45, 34.48], [-1.03, 5.36, 32.43], [-1.91, 7.24, 52.56], [-1.96, 7.21, 50.9], [-3.61, 6.61, 50.58], [-1.2, 5.47, 50.39], [-5.36, 6.05, 48.43], [-2.94, 4.88, 48.26], [1.3, 10.24, 47.94], [1.24, 10.22, 46.27], [-3.48, 6.69, 45.65], [-3.42, 6.71, 43.98], [-5.32, 6.1, 43.67], [-3.02, 4.89, 43.48], [-3.61, 6.66, 41.55], [-1.3, 5.44, 41.36], [-3.2, 4.84, 41.05], [-3.14, 4.87, 39.38], [-1.96, 7.23, 38.77], [-1.98, 7.27, 37.12], [-3.72, 6.65, 36.8], [-1.44, 5.44, 36.44], [-5.5, 6.05, 34.74], [-3.11, 4.87, 34.18], [1.0, 10.18, 34.28], [0.79, 10.23, 32.55]], "largest_force_eV_per_A": 0.144}, "notes_on_the_results": {"warnings": ["The slab of MoO₃ carries a field, by which its levels are put 0.19 eV lower at the interface than in its middle. The values are less sure for that.", "The joined cell has next to no gap in r²SCAN, so the offsets depend on how the states there are filled.", "The interface has rearranged, moving an atom of As in MgSiAs₂ by 1.8 Å. The work includes that, and another search could end elsewhere."]}, "run_times": ["structure search with the learned potential PET-MAD and D3 (192 atoms): 921 s on 16 vCPUs (AMD EPYC).", "r²SCAN+rVV10 potentials and edges of a bulk crystal in our DFT code, 2 runs (8 to 16 atoms): 6 to 14 s each on 16 vCPUs (AMD EPYC, Intel Xeon).", "HSE06 band edges of a bulk crystal in our DFT code, 2 runs (8 to 16 atoms): 13 to 16 s each on 16 vCPUs (AMD EPYC, Intel Xeon).", "r²SCAN+rVV10 relaxation of a slab in our DFT code, 3 runs (72 to 192 atoms): 65 to 786 s each on 16 vCPUs (AMD EPYC, Intel Xeon).", "r²SCAN+rVV10 single point of a slab in our DFT code, 3 runs (72 to 192 atoms): 84 to 429 s each on 16 vCPUs (AMD EPYC, Intel Xeon)."]}